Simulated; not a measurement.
{"series": "Adsorption of GaCl3 on bare oxides", "what_changes": "the oxide", "about": "These values are gathered from the members' own records, and the series may have further members that aren't given here. A pair of members is compared in the methods that have both. The methods disagree on it if two put it in opposite orders, each by more than any stated margin, and it's otherwise too close to tell if one is within that margin. Signs are counted likewise. A percentage is null where the mean size is within the margin. Agreement between methods doesn't show that they're right.", "quantities": [{"quantity": "adsorption energy, in eV", "methods_and_checks": ["Plane-wave PAW DFT, with one adsorbate in a periodic slab's cell. A learned potential proposed the poses, r²SCAN+rVV10 relaxed the best, and the other functionals took its lowest structure, which they relaxed again on metals and left as it was elsewhere, so another form may be lower in them. Each value is for the lowest structure found in which the adsorbate stays whole, counted from the clean slab and the free adsorbate, and is negative for binding. A member that reacted in every start, or in effect in its lowest structure, is missing. Reactions weren't searched for and no barrier was calculated, so a member with no remark on a lower product may be only metastable too. Members can also differ in their cell, as each one's coverage shows, and unlike surfaces in their slab's thickness and in how fully they're ended."], "members": [{"member": "bare α-Al₂O₃(0001)", "note": "0.7 per nm²; Cl bonded to the surface's Al at 2.27 Å; counted from the monomer, though its vapour can be largely dimers; its class is unchecked against measurements", "r²SCAN+rVV10": -4.69, "rev-vdW-DF2": -4.22, "RPBE-D3": -3.97, "HSE06-D3": -4.74, "ωB97M-V": -4.57}, {"member": "bare anatase TiO₂(101)", "note": "0.9 per nm²; Ga bonded to the surface's O at 1.87 Å; counted from the monomer, though its vapour can be largely dimers; its class is unchecked against measurements", "r²SCAN+rVV10": -2.23, "rev-vdW-DF2": -1.84, "RPBE-D3": -1.76, "HSE06-D3": -2.33, "ωB97M-V": -2.22}, {"member": "bare wurtzite ZnO(10-10)", "note": "0.7 per nm²; Ga bonded to the surface's O at 1.96 Å; counted from the monomer, though its vapour can be largely dimers; its class is unchecked against measurements", "r²SCAN+rVV10": -3.11, "rev-vdW-DF2": -2.63, "RPBE-D3": -2.72, "HSE06-D3": -3.15, "ωB97M-V": -3.14}, {"member": "bare β-Ga₂O₃(010)", "note": "0.7 per nm²; Ga bonded to the surface's O at 1.83 Å; counted from a metastable form of the clean slab; counted from the monomer, though its vapour can be largely dimers; the search also met a lower product of a reaction, at -3.92 eV in r²SCAN+rVV10; its class is unchecked against measurements", "r²SCAN+rVV10": -2.91, "rev-vdW-DF2": -2.4, "RPBE-D3": -2.03, "HSE06-D3": -2.89, "ωB97M-V": -2.86}, {"member": "bare monoclinic ZrO₂(-111)", "note": "0.8 per nm²; Ga bonded to the surface's O at 1.83 Å; counted from the monomer, though its vapour can be largely dimers; its class is unchecked against measurements", "r²SCAN+rVV10": -2.96, "rev-vdW-DF2": -2.51, "RPBE-D3": -2.26, "HSE06-D3": -3.11, "ωB97M-V": -3.07}, {"member": "bare bixbyite In₂O₃(111)", "note": "0.6 per nm²; Ga bonded to the surface's O at 1.85 Å; counted from the monomer, though its vapour can be largely dimers; its class is unchecked against measurements", "r²SCAN+rVV10": -2.87, "rev-vdW-DF2": -2.38, "RPBE-D3": -2.22, "HSE06-D3": -2.98, "ωB97M-V": -2.93}, {"member": "bare monoclinic HfO₂(-111)", "note": "0.8 per nm²; Ga bonded to the surface's O at 1.82 Å; counted from the monomer, though its vapour can be largely dimers; its class is unchecked against measurements", "r²SCAN+rVV10": -3.06, "rev-vdW-DF2": -2.58, "RPBE-D3": -2.35, "HSE06-D3": -3.2, "ωB97M-V": -3.13}], "agreement": {"margin": 0.05, "all methods": {"on_each_member's_sign": {"agree": 7, "disagree": 0}, "on_each_pair's_order": {"agree": 16, "disagree": 0, "too_close_to_tell": 5}}, "rev-vdW-DF2 against r²SCAN+rVV10": {"on_each_member's_sign": {"agree": 7, "disagree": 0}, "on_each_pair's_order": {"agree": 18, "disagree": 0, "too_close_to_tell": 3}, "mean_difference": 0.467, "mean_absolute_difference_as_percent_of_the_mean_size": 15.0, "mean_absolute_difference_in_changes_between_members_as_percent_of_their_mean_size": 5.6}, "RPBE-D3 against r²SCAN+rVV10": {"on_each_member's_sign": {"agree": 7, "disagree": 0}, "on_each_pair's_order": {"agree": 17, "disagree": 0, "too_close_to_tell": 4}, "mean_difference": 0.646, "mean_absolute_difference_as_percent_of_the_mean_size": 20.7, "mean_absolute_difference_in_changes_between_members_as_percent_of_their_mean_size": 25.3}, "HSE06-D3 against r²SCAN+rVV10": {"on_each_member's_sign": {"agree": 7, "disagree": 0}, "on_each_pair's_order": {"agree": 17, "disagree": 0, "too_close_to_tell": 4}, "mean_difference": -0.0814, "mean_absolute_difference_as_percent_of_the_mean_size": 2.8, "mean_absolute_difference_in_changes_between_members_as_percent_of_their_mean_size": 9.6}, "ωB97M-V against r²SCAN+rVV10": {"on_each_member's_sign": {"agree": 7, "disagree": 0}, "on_each_pair's_order": {"agree": 18, "disagree": 0, "too_close_to_tell": 3}, "mean_difference": -0.0129, "mean_absolute_difference_as_percent_of_the_mean_size": 2.1, "mean_absolute_difference_in_changes_between_members_as_percent_of_their_mean_size": 12.5}}}]}